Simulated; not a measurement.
{"formula": "Na2UB2O7", "space_group": "C2/c", "property": "orbital make-up of the electronic states", "method": {"name": "r²SCAN, with Löwdin's projections of the states", "program": "our DFT code", "known_error": "In our tests on 61 crystals, our DFT code and VASP agreed within 0.05 eV on a centre and 1 point on a share nine times in ten, but another choice of orbitals often changes a share by 10 to 60% of itself, and typically moves a centre by 0.1 eV, or by 0.3 for an early metal's d and 0.7 for a metal's p."}, "notes": ["Our DFT code projects the states on free atoms' orbitals, made orthogonal by Löwdin's method, and our own script averages over energy, so counts and shares are approximate.", "A shell's centre is the mean energy of the middle 80% of its filled states, over all its element's atoms, and its marks are the means around their 10% and 90% points. Its count includes its share of the bonds, so a formally empty shell has one too.", "What a shell has below the lowest energy that is counted, as in the 2s bands of N, O and F, is left out, so its count can be short.", "Energies are from the valence-band top, and states are counted down to −12 eV. A shell may have gaps between its marks, so its centre is a mean and needn't be a level. Weight in a distant band can pull a mark far out, and the centre too.", "In reality the 5f states of U are much changed by spin–orbit coupling and by correlation, which are left out, so their figures are only a rough guide.", "The shares of the highest filled and the lowest empty state are means over any states that are degenerate with them. Those within 0.3 eV can differ, since a flatter band nearby can outweigh that state.", "The rest of the states lies in shells that aren't named, such as most elements' outer s, or in no orbital, as between the atoms. Most metals' empty p shells aren't projected on, so their neighbours' counts and shares take in part of that weight.", "The d shell of U is wide enough to take in part of the neighbours' states, so its weight in the filled states can be too high.", "The remaining notes are on the crystal's structure and ground state.", "Where empty 5f levels set the gap, that in r²SCAN can be far narrower than a hybrid functional's, and we haven't tested it against measurement.", "With spin–orbit coupling a gap in r²SCAN is usually too narrow, so it needn't be nearer the real one than the gap without."], "structure": {"cell": {"a": 11.518, "b": 5.017, "c": 10.866, "beta": 108.45}, "sites": [["Na", "8f", 0.0987, 0.253, 0.6682], ["U", "4c", 0.25, 0.25, 0], ["B", "8f", 0.0713, 0.2476, 0.3653], ["O", "4e", 0, 0.122, 0.25], ["O", "8f", 0.0912, 0.486, 0.87], ["O", "8f", 0.118, 0.0866, 0.4707], ["O", "8f", 0.2159, 0.3555, 0.1472]], "relaxed_in": "r²SCAN", "starting_structure": "a guess, made by putting other elements into another crystal's structure, and relaxing or resizing it with learned potentials"}, "values": {"filled_shells": {"U 6d": {"electrons_per_atom": 1.7, "centre_eV": -3.56, "lower_mark_eV": -5.6, "upper_mark_eV": -1.9}, "U 5f": {"electrons_per_atom": 2.5, "centre_eV": -1.87, "lower_mark_eV": -3.7, "upper_mark_eV": -0.6}, "B 2p": {"electrons_per_atom": 1.0, "centre_eV": -4.58, "lower_mark_eV": -7.1, "upper_mark_eV": -2.6}, "O 2p": {"electrons_per_atom": 4.7, "centre_eV": -2.7, "lower_mark_eV": -5.7, "upper_mark_eV": -0.8}}, "shares_within_0.3_eV_of_the_valence_band_top_percent": {"O 2p": 87, "U 5f": 7, "B 2p": 1, "U 6d": 1, "the rest": 5}, "shares_within_0.3_eV_of_the_conduction_band_bottom_percent": {"U 5f": 99, "O 2p": 1}, "shares_of_the_highest_filled_state_percent": {"O 2p": 89, "U 5f": 6, "the rest": 4}, "shares_of_the_lowest_empty_state_percent": {"U 5f": 99}}, "ground_state": {"method": "r²SCAN", "program": "our DFT code", "energy_above_hull_meV_per_atom": 0, "magnetic_order": "none"}, "run_times": {"this_property": ["Our DFT code, r²SCAN single point with density of states (24 atoms, 6×6×6 k-mesh, 13×13×13 k-mesh for the density of states): 1.7 min on 16 vCPUs (AMD EPYC)."]}}